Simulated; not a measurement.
{"material": "Pm-3m ScAl₃(100) on Fm-3m KF(100)", "family": "metals on semiconductors and insulators", "design": {"substrate": "KF", "film": "ScAl3", "fit": 1}, "method": "One abrupt interface between two stoichiometric slabs in vacuum, at 0 K, with the film strained to the substrate. Indices are on the axes of each space group's standard setting. Each crystal was relaxed beforehand in r²SCAN+rVV10 in VASP. The learned potential PET-MAD ranked its faces and endings, and with D3 chose the arrangement, and but for magnetic metals and some other magnets set the film's thinning and inner displacements and each slab's far face, which DFT holds as they are. r²SCAN+rVV10 in our DFT code (PAW, 480 eV, dipole correction) relaxed up to 6 Å on each side of the interface, and the same atoms of each slab alone, for up to three pairs of endings. The values are those of the pair with the highest work of separation less the cost of its two cuts, which is the potential's less what the bare slabs gain in DFT. Band edges are those of the unstrained bulk crystals in HSE06, plus any spin–orbit shift from r²SCAN in VASP, lined up by the atoms' potentials in each slab's middle, and followed to the interface along any field there.", "check_against_measurements": {"summary": "The barriers were compared with published measurements on 249 pairs, whatever face was measured and with a pair's two barriers related by its measured gap, and were 0.45 eV off for electrons and 0.53 for holes (root mean square), with the largest misses on wide gaps. Their differences between two substrates under one metal beat predicting none, though for electrons only narrowly without the gaps of over 5 eV, but those between two metals on one substrate didn't: they were 0.44 eV off against 0.38, though 70% of those measured at 0.2 eV or more had the right sign. The works were compared with those of 62 pairs, mostly from liquid drops on ceramics or glass and then raised by 28% (the median by which the solid metals' calculated surface energies exceed their liquids' measured surface tensions), and were 0.76 J/m² too high on average, most of all on nitrides, SiC and diamond, and their differences were worse than predicting none (1.04 against 0.54 J/m²). The dipole is unchecked. Where two metals' barriers were calculated to differ by 0.65 eV or more, the measured difference was typically a third of that, so a ranking of metals is the calculation's, and may not hold in real contacts. The 25 electron barriers that were calculated at 0.6 eV or less, with 1.5 eV or more for holes, were 0.5 eV too low on average. About a fifth of the library was added after this comparison: most of its magnets, ordered alloys and semimetals, every crystal of over 24 atoms, and those with Pr, Nd or a noble gas. Eleven electron barriers with those metals, seven of them Cr's, were then 0.77 eV off, or 0.43 without Cr on BN, which was 2.2 eV too low. Three more were stopped unfinished.", "properties": {"electron barrier": {"bar": "missed, with an error in a change of substrate of 0.63 eV, against a bar of 0.40 and 1.31 for predicting no change", "least_change_taken_as_resolved": "0.65 eV"}, "hole barrier": {"bar": "missed, with an error in a change of substrate of 0.80 eV, against a bar of 0.40 and 1.71 for predicting no change", "least_change_taken_as_resolved": "0.8 eV"}}, "failed": {"a barrier's change between two metals on one substrate": "an error of 0.44 eV, against a bar of 0.40 and 0.38 for predicting no change", "work of separation": "an error in a change of 1.04 J/m², against a bar of 0.45 and 0.54 for predicting no change"}}, "known_limit": "Against measurements of liquid metals on crystals with a gap, this method's works of separation did worse than predicting no change. They are those of ideal, clean faces, and can be many times the measured ones, above all on diamond, SiC and nitrides. Our DFT code often warns that a k-mesh, which is shifted off Γ, lacks the crystal's symmetry. For 107 bulk crystals with that warning, the HSE06 gaps were within 0.1 eV of VASP's. Its effect on the slabs is untested.", "warnings": ["Nothing tests how far the two crystals would react in time, or whether this interface could be grown. Other faces, endings or oxygen contents can give very different values."], "caution": "Some of these results are doubtful; see the notes after them.", "substrate": {"formula": "KF", "space_group": "Fm-3m", "lattice_lengths_A": [5.277, 5.277, 5.277], "face": "(100)", "cells_in_the_ending": 1, "outer_planes_before_relaxing": "KF, KF at 2.6 Å", "on_the_relaxed_bare_face": "each element's outermost atom lies at a depth of 0.0 Å for K and 0.0 Å for F", "hse06_gap_eV": 8.4, "r2scan_rvv10_gap_without_spin_orbit_coupling_eV": 6.93, "spin_orbit_coupling_included": false, "bare_ionisation_energy_eV": 7.68, "bare_electron_affinity_eV": -0.72}, "film": {"formula": "ScAl3", "space_group": "Pm-3m", "lattice_lengths_A": [4.079, 4.079, 4.079], "face": "(100)", "cells_in_the_ending": 1, "outer_planes_before_relaxing": "ScAl, Al₂ at 2.0 Å", "on_the_relaxed_bare_face": "each element's outermost atom lies at a depth of 0.0 Å for Sc and 0.1 Å for Al", "note": "The lattice lengths are the unstrained crystal's, and the bare levels the strained film's.", "bare_work_function_eV": 3.83}, "fit": "4 cells of ScAl₃(100) on 5 of KF(100), with [001] along [01-3], in 69.6 Å² and 118 atoms; the film is strained by +2.3% and +2.3% in the plane and −1.3% along its normal", "values": {"electron_barrier_eV": 0.19, "hole_barrier_eV": 8.21, "work_of_separation_J_per_m2": 0.47, "shortest_distance_across_A": 2.12, "interface_dipole_eV": 4.36}, "standard_errors": {"electron_barrier_eV": 0.08, "hole_barrier_eV": 0.08, "interface_dipole_eV": 0.08}, "definitions": {"electron_barrier_eV": "The substrate's conduction edge less the Fermi level.", "hole_barrier_eV": "The Fermi level less the substrate's valence edge.", "work_of_separation_J_per_m2": "The energy to part the interface into two relaxed slabs, with the film still strained.", "shortest_distance_across_A": "The shortest distance between an atom of the substrate and one of the film.", "interface_dipole_eV": "How far joining raises the film's levels against the substrate's, from where a common vacuum level puts them.", "standard_errors": "Rough allowances for tied endings, a field in a slab, charge in r²SCAN's bands or a semimetal's gap on the k-mesh. They aren't statistical, and leave out the method's own error."}, "search": ["the learned potential PET-MAD, with D3's dispersion, relaxed 32 placings of 2 pairs of endings, and has a work of separation of 0.80 J/m² for this one", "KF ends, before relaxing and in one cell of its face, in KF, KF at 2.6 Å", "ScAl₃ ends, before relaxing and in one cell of its face, in ScAl, Al₂ at 2.0 Å"], "other_endings": ["in the same DFT with ScAl₃ ending in Al₂, ScAl at 2.0 Å, which ranks 0.08 J/m² behind: electron barrier 1.40 eV, hole barrier 7.00 eV, dipole +3.80 eV and work of separation 0.41 J/m², with a bare work function of 4.48 eV for ScAl₃ and Al–F nearest across (its joined cell's furthest atom, of F, moved 1.47 Å; less sure, for a rearranged joined cell)"], "bonding": "shortest distance across 2.12 Å (Sc–F, the film's atom first); contacts within 1.17 times their covalent radii and 0.7 Å of both atoms' shortest: Sc–F 5.7 per nm² at 2.12 Å, Al–K 7.2 per nm² at 3.21–3.62 Å", "structure": {"cell_A": [[3.731, 7.462, 0.0], [-7.462, 3.731, 0.0], [0.0, 0.0, 43.2]], "symbols": "K F K F K F K F K F K F K F K F K F K F K F K F K F K F K F K F K F K F K F K F K F K F K F K F K F K F K F K F K F K F K F K F K F K F K F Al Al Sc Al Al Al Sc Al Al Al Sc Al Al Al Sc Al Al Al Sc Al Al Al Sc Al Al Al Sc Al Al Al Sc Al Al Al Sc Al Al Al Sc Al Al Al Sc Al Al Al Sc Al", "substrate_atoms": 70, "positions_from_the_learned_potential_A": [[-3.73, 3.73, 7.01], [-1.87, 5.6, 7.03], [-1.86, 5.6, 9.65], [-3.73, 3.74, 9.64], [-3.73, 3.73, 12.3], [-1.87, 5.6, 12.3], [-1.87, 5.6, 14.94], [-3.73, 3.73, 14.94], [-3.73, 3.73, 17.57], [-1.87, 5.6, 17.57], [-1.94, 5.58, 20.12], [-3.84, 3.75, 20.4], [-4.04, 3.06, 22.99], [-2.89, 5.09, 23.86], [-3.73, 7.46, 7.01], [-1.87, 9.33, 7.03], [-1.86, 9.34, 9.65], [-3.73, 7.47, 9.64], [-3.73, 7.46, 12.3], [-1.87, 9.33, 12.3], [-1.87, 9.33, 14.94], [-3.73, 7.46, 14.94], [-3.73, 7.46, 17.57], [-1.87, 9.33, 17.57], [-1.86, 9.26, 20.12], [-3.74, 7.46, 20.45], [-3.79, 7.5, 23.22], [-1.39, 8.4, 23.86], [-3.73, 11.19, 7.01], [-5.6, 5.6, 7.03], [-5.59, 5.6, 9.65], [-7.46, 3.74, 9.64], [0.0, 0.0, 12.3], [-5.6, 5.6, 12.3], [-5.6, 5.6, 14.94], [0.0, 0.0, 14.94], [0.0, 0.0, 17.57], [-5.6, 5.6, 17.57], [-5.63, 5.67, 20.13], [-7.38, 3.72, 20.41], [0.25, 0.72, 23.02], [1.27, 2.88, 23.87], [0.0, 3.73, 7.01], [1.87, 5.6, 7.03], [1.87, 5.6, 9.65], [0.0, 3.74, 9.64], [-0.0, 3.73, 12.3], [1.87, 5.6, 12.3], [1.87, 5.6, 14.94], [-0.0, 3.73, 14.94], [-0.0, 3.73, 17.57], [1.87, 5.6, 17.57], [1.93, 5.62, 20.13], [0.0, 3.83, 20.4], [-0.74, 4.05, 23.0], [2.78, 6.17, 23.86], [0.0, 7.46, 7.01], [-1.87, 1.86, 7.03], [-1.86, 1.87, 9.65], [0.0, 7.47, 9.64], [-0.0, 7.46, 12.3], [-1.87, 1.87, 12.3], [-1.87, 1.87, 14.94], [-0.0, 7.46, 14.94], [-0.0, 7.46, 17.57], [-1.87, 1.87, 17.57], [-1.86, 1.86, 20.07], [-0.02, 7.37, 20.39], [0.64, 7.22, 23.01], [-1.89, 1.89, 22.5], [-3.79, 2.83, 36.19], [0.88, 7.5, 36.19], [-0.99, 8.43, 34.13], [-1.92, 1.9, 34.2], [-3.79, 2.83, 32.14], [0.88, 7.49, 32.14], [-0.97, 8.44, 30.13], [-1.92, 1.9, 30.09], [-3.77, 2.83, 28.03], [0.88, 7.52, 28.03], [-1.09, 8.41, 25.95], [-1.92, 1.9, 26.13], [-1.92, 6.56, 36.19], [-0.99, 3.77, 36.19], [-2.86, 4.7, 34.13], [-0.06, 5.63, 34.2], [-1.92, 6.56, 32.14], [-0.99, 3.76, 32.14], [-2.85, 4.68, 30.13], [-0.06, 5.63, 30.11], [-1.87, 6.54, 28.11], [-1.0, 3.75, 28.03], [-2.87, 4.8, 25.95], [-0.06, 5.63, 26.24], [-0.06, 0.96, 36.19], [-2.85, 9.37, 36.19], [2.74, 6.56, 34.13], [-5.65, 3.77, 34.2], [-0.06, 0.97, 32.14], [-2.85, 9.36, 32.14], [2.73, 6.58, 30.13], [-5.65, 3.77, 30.12], [-0.08, 0.98, 28.03], [-2.83, 9.42, 28.11], [2.76, 6.46, 25.95], [-5.65, 3.77, 26.24], [1.81, 4.7, 36.19], [-4.72, 5.63, 36.19], [0.88, 2.83, 34.13], [-3.79, 7.5, 34.2], [1.81, 4.7, 32.14], [-4.72, 5.63, 32.14], [0.86, 2.83, 30.13], [-3.79, 7.5, 30.09], [1.76, 4.72, 28.11], [-4.74, 5.58, 28.11], [0.98, 2.85, 25.95], [-3.79, 7.5, 26.48]], "relaxed_positions_A": [[-3.73, 3.73, 7.01], [-1.87, 5.6, 7.03], [-1.86, 5.6, 9.65], [-3.73, 3.74, 9.64], [-3.73, 3.73, 12.3], [-1.87, 5.6, 12.3], [-1.87, 5.6, 14.94], [-3.73, 3.73, 14.94], [-3.73, 3.73, 17.57], [-1.87, 5.6, 17.57], [-1.94, 5.58, 20.21], [-3.83, 3.75, 20.25], [-4.02, 3.07, 23.09], [-2.86, 5.1, 23.86], [-3.73, 7.46, 7.01], [-1.87, 9.33, 7.03], [-1.86, 9.34, 9.65], [-3.73, 7.47, 9.64], [-3.73, 7.46, 12.3], [-1.87, 9.33, 12.3], [-1.87, 9.33, 14.94], [-3.73, 7.46, 14.94], [-3.73, 7.46, 17.57], [-1.87, 9.33, 17.57], [-1.85, 9.27, 20.22], [-3.74, 7.47, 20.26], [-3.78, 7.49, 23.31], [-1.38, 8.41, 23.86], [-3.73, 11.19, 7.01], [-5.6, 5.6, 7.03], [-5.59, 5.6, 9.65], [-7.46, 3.74, 9.64], [0.0, 0.0, 12.3], [-5.6, 5.6, 12.3], [-5.6, 5.6, 14.94], [0.0, 0.0, 14.94], [0.0, 0.0, 17.57], [-5.6, 5.6, 17.57], [-5.63, 5.67, 20.22], [-7.38, 3.73, 20.26], [0.22, 0.71, 23.09], [1.29, 2.85, 23.87], [0.0, 3.73, 7.01], [1.87, 5.6, 7.03], [1.87, 5.6, 9.65], [0.0, 3.74, 9.64], [0.0, 3.73, 12.3], [1.87, 5.6, 12.3], [1.87, 5.6, 14.94], [0.0, 3.73, 14.94], [0.0, 3.73, 17.57], [1.87, 5.6, 17.57], [1.92, 5.62, 20.22], [-0.0, 3.83, 20.25], [-0.73, 4.02, 23.09], [2.77, 6.16, 23.86], [0.0, 7.46, 7.01], [-1.87, 1.86, 7.03], [-1.86, 1.87, 9.65], [0.0, 7.47, 9.64], [0.0, 7.46, 12.3], [-1.87, 1.87, 12.3], [-1.87, 1.87, 14.94], [0.0, 7.46, 14.94], [0.0, 7.46, 17.57], [-1.87, 1.87, 17.57], [-1.87, 1.87, 20.07], [-0.02, 7.38, 20.26], [0.64, 7.24, 23.09], [-1.9, 1.89, 22.42], [-3.78, 2.83, 36.22], [0.88, 7.5, 36.22], [-0.99, 8.43, 34.16], [-1.92, 1.9, 34.22], [-3.78, 2.83, 32.16], [0.88, 7.5, 32.16], [-0.97, 8.43, 30.13], [-1.92, 1.9, 30.12], [-3.76, 2.82, 28.06], [0.89, 7.51, 28.06], [-1.09, 8.41, 25.96], [-1.92, 1.9, 26.13], [-1.92, 6.56, 36.22], [-0.98, 3.77, 36.22], [-2.85, 4.7, 34.16], [-0.05, 5.63, 34.22], [-1.92, 6.56, 32.16], [-0.98, 3.76, 32.16], [-2.85, 4.69, 30.13], [-0.05, 5.63, 30.14], [-1.86, 6.54, 28.13], [-0.99, 3.75, 28.06], [-2.86, 4.8, 25.96], [-0.05, 5.63, 26.24], [-0.05, 0.97, 36.22], [-2.85, 9.37, 36.22], [2.74, 6.56, 34.16], [-5.65, 3.77, 34.22], [-0.05, 0.97, 32.16], [-2.85, 9.36, 32.16], [2.74, 6.57, 30.13], [-5.65, 3.76, 30.14], [-0.07, 0.97, 28.06], [-2.82, 9.42, 28.13], [2.76, 6.46, 25.96], [-5.65, 3.76, 26.24], [1.81, 4.7, 36.22], [-4.72, 5.63, 36.22], [0.88, 2.83, 34.16], [-3.78, 7.5, 34.22], [1.81, 4.7, 32.16], [-4.71, 5.63, 32.16], [0.87, 2.83, 30.13], [-3.78, 7.5, 30.12], [1.76, 4.72, 28.13], [-4.74, 5.57, 28.13], [0.99, 2.85, 25.96], [-3.78, 7.5, 26.51]], "largest_force_eV_per_A": 0.011}, "notes_on_the_results": {"warnings": ["The slab of KF carries a field, by which its levels are put 0.53 eV lower at the interface than in its middle. The values are less sure for that.", "The joined cell has rearranged, moving an atom of F in KF by 1.5 Å, and another search could end elsewhere."]}, "run_times": ["structure search with the learned potential PET-MAD and D3 (118 atoms): 204 s on 16 vCPUs (AMD EPYC).", "r²SCAN+rVV10 potentials and edges of a bulk crystal in our DFT code (2 atoms): 5 s on 16 vCPUs (AMD EPYC).", "HSE06 band edges of a bulk crystal in our DFT code (2 atoms): 5 s on 16 vCPUs (AMD EPYC).", "r²SCAN+rVV10 relaxation of a slab in our DFT code (118 atoms): 1,687 s on 16 vCPUs (Intel Xeon).", "r²SCAN+rVV10 single point of a slab in our DFT code (118 atoms): 987 s on 16 vCPUs (Intel Xeon).", "r²SCAN+rVV10 relaxation of a slab in our DFT code, 3 runs (48 to 70 atoms): 30 to 36 s each on 16 vCPUs (AMD EPYC, Intel Xeon).", "r²SCAN+rVV10 single point of a slab in our DFT code, 4 runs (48 to 118 atoms): 17 to 156 s each on 16 vCPUs (Intel Xeon).", "r²SCAN+rVV10 relaxation of a slab in our DFT code (118 atoms): 400 s on 16 vCPUs (Intel Xeon)."]}